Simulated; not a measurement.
{"series": "Local modes of F_O–H_i in Hf₀.₅Zr₀.₅O₂ in hafnia's polar orthorhombic form, with Hf and Zr in alternate (001) planes, by charge", "what_changes": "the charge", "about": "These values are gathered from the members' own records, and the series may have further members that aren't given here. A pair of members is compared in the methods that have both. The methods disagree on it if two put it in opposite orders, each by more than any stated margin, and it's otherwise too close to tell if one is within that margin. Signs are counted likewise. A percentage is null where the mean size is within the margin. Agreement between methods doesn't show that they're right.", "quantities": [{"quantity": "the harmonic wavenumber of the highest local vibrational mode of the defect's light atoms and their neighbours, in cm⁻¹", "methods_and_checks": ["Plane-wave PAW DFT in VASP, by finite displacements, in cells of 64 to 224 sites. Each method relaxes the defect itself, on one fixed lattice. A mode counts as local only outside the host's phonon bands, so a defect with none may still vibrate faster than one whose mode lies in a gap between them. Another method's value is for the mode that is highest in r²SCAN, though it may not be that method's own highest. It's r²SCAN's value times their ratio, which may be from a smaller cell or fewer k-points. A small v is a vacancy. For modes of H, r²SCAN passed a check against 43 measured lines, mostly stretches, in Si, Ge, III–V and II–VI compounds and oxides. Taking the anharmonic fundamental where one is given, it was 3.3% off on average and 12% at worst, and its changes between defects in one host were 15% off, with the right sign in all 61 that were over 3%. Ten of those stretches have only a harmonic value, which was 5% too high on average. With the same anharmonic shifts, HSE06 was about 4% off (mostly too high), PBEsol 6% (mostly too low) and RPBE 3%."], "members": [{"member": "-2", "note": "In r²SCAN it lies 118% above the host's phonon bands. The light atom with the largest share is H (99%), which is nearest to Zr at 1.92 Å and Hf at 2.04 Å.", "r²SCAN": 1707.0, "HSE06": 1701.0, "PBEsol": 1666.0, "RPBE": 1699.0}, {"member": "0", "note": "In r²SCAN it lies 99% above the host's phonon bands. The light atom with the largest share is H (98%), which is nearest to Hf at 1.97 Å and F at 2.05 Å.", "r²SCAN": 1559.0, "HSE06": 1544.0, "RPBE": 1562.0}], "agreement": {"margin": 10.0, "all methods": {"on_each_member's_sign": {"agree": 2, "disagree": 0}, "on_each_pair's_order": {"agree": 1, "disagree": 0}}, "HSE06 against r²SCAN": {"on_each_member's_sign": {"agree": 2, "disagree": 0}, "on_each_pair's_order": {"agree": 1, "disagree": 0}, "mean_difference": -10.5, "mean_absolute_difference_as_percent_of_the_mean_size": 0.6, "mean_absolute_difference_in_changes_between_members_as_percent_of_their_mean_size": 6.1}, "RPBE against r²SCAN": {"on_each_member's_sign": {"agree": 2, "disagree": 0}, "on_each_pair's_order": {"agree": 1, "disagree": 0}, "mean_difference": -2.5, "mean_absolute_difference_as_percent_of_the_mean_size": 0.3, "mean_absolute_difference_in_changes_between_members_as_percent_of_their_mean_size": 7.4}}}]}